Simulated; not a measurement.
{"formula": "AuCrS4", "space_group": "P2/m", "property": "Bader charges", "method": {"name": "r²SCAN, with Bader's analysis of the density", "program": "our DFT code", "known_error": "In our tests on over 100 crystals, our DFT code's and VASP's mean charges of an element differed by 0.01 e in the median, and by about 0.3 e at most, in perchlorates, where our DFT code's match a calculation with all the electrons."}, "notes": ["A Bader charge is not an oxidation state: in a salt it's usually smaller, and in an alloy it also counts how the atoms share the space.", "Our own script averages the atoms' charges, and gives any maximum of the density on a bond between two like atoms of a non-metal or metalloid to those atoms.", "The values leave out spin–orbit coupling.", "The remaining notes are on the crystal's structure and ground state.", "r²SCAN can choose the wrong magnetic order, or give one to a crystal that really has none."], "caution": "The crystal's structure or ground state is in some doubt; see the notes after the results.", "values": {"mean_charges_e": {"Au": 0.44, "Cr": 1.38, "S": -0.46}, "mean_basin_volumes_Å3": {"Au": 20.9, "Cr": 9.8, "S": 21.6}}, "structure": {"cell": {"a": 4.74, "b": 3.534, "c": 6.994, "beta": 91.5}, "sites": [["Au", "1a", 0, 0, 0], ["Cr", "1f", 0, 0.5, 0.5], ["S", "2m", 0.3203, 0, 0.4095], ["S", "2n", 0.1964, 0.5, 0.8207]], "relaxed_in": "r²SCAN", "starting_structure": "a guess, made by putting other elements into another crystal's structure, and relaxing or resizing it with learned potentials"}, "ground_state": {"method": "r²SCAN", "program": "our DFT code", "energy_above_hull_meV_per_atom": 53, "magnetic_order": "antiferromagnetic"}, "notes_on_the_results": {"notes": ["The remaining notes are on the crystal's structure and ground state.", "Calculated moments can open a gap as narrow as this crystal's in one that is really a metal, as r²SCAN's do in TaSe₂, though a real gap may also be wider."]}, "run_times": {"this_property": ["Our DFT code, r²SCAN single point with Bader charges (12 atoms, 168 k-points, spin-polarised): 17 s on 16 vCPUs (AMD EPYC)."]}}